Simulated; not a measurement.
{"property": "how strain changes a point defect's energies", "host": "β-Ga2O3", "formula": "Ga2O3", "defect": "Sn on a site of Ga paired with an interstitial O", "symbol": "Sn_Ga–O_i", "method": "Plane-wave PAW DFT, in a supercell of 170 sites with one k-point away from Γ, Gaussian smearing of 0.01 eV and no symmetry, at 0 K and without vibrations, dispersion or spin–orbit coupling. Each charge starts from its own lowest site, structure and spin, which a search of many sites, rebonded shapes and random moves had found in r²SCAN and HSE06, without strain and with an older build. HSE06 relaxed the atoms to 0.005 eV/Å without strain, and to 0.01 at each strain of the series. DD-r²SCAN and r²SCAN each moved the atoms again, without strain. Each method has its own lattice and elastic constants, and its cutoff's middle is 510 eV in HSE06, 570 eV in DD-r²SCAN and 570 eV in r²SCAN. DD-r²SCAN is a dielectric-dependent global hybrid on r²SCAN, whose 26.5% of exact exchange is the inverse of r²SCAN's optical permittivity. G₀W₀ gives only the slope of the host's gap, on r²SCAN's orbitals and lattice and among 4×2×2 k-points, and warned that its gap or screening isn't converged. Each relaxed cell was searched for lower electronic states. A strained one starts from the unstrained structure and magnetic order, so another form may come lower under strain. Dipoles come from the stress less the perfect supercell's, averaged over the defect's own symmetry. Charged formation energies have Kumagai and Oba's correction, with r²SCAN's static permittivity and its slope in the strain. Their dipoles take the band edge's own slope, in place of the program's estimated offset.", "known_error": "Against measurements, and as a share of their mean size, HSE06 missed the volumes of 12 dopants in Si, Ge, GaAs and diamond by 20% on average, the pressure shifts of 16 levels in Si, Ge, GaAs and InP by 19%, and the traceless dipoles of 6 defects in Si and diamond by 26%, with every clear sign right. Most of those levels' shifts are largely the band's own. No other host was checked, and so no oxide or nitride.", "definitions": "Strain and stress are positive in tension. The conventional cell's a lies along x and its b in the plane of x and y, and tensors are listed as xx, yy, zz, yz, xz and xy. The elastic dipole is minus the formation energy's slope in the strain, with the atoms' chemical potentials fixed. The relaxation volume is that energy's slope in the pressure, where 1 Å³ is 6.24 meV/GPa. It's the crystal's change of volume at a fixed number of sites. An atom's listed neighbours are only its nearest, and may leave out bonds that are over about a tenth longer. A charged defect's values depend on where its electrons go, and have the Fermi level tied to the valence band's top unless they name the conduction band. Where a strain splits either edge, dipoles and slopes take its mean, while the series takes the highest valence state and the lowest conduction one. Under biaxial strain the crystal is a film on the named plane with a free face, and under uniaxial stress a bar along the named direction with free sides, both by linear elasticity. The values hold only for the printed form and its copies under the host's symmetry. Any form on an unlike site or along an unlike bond wasn't strained, though it can lie close in energy and have slopes of the other sign.", "notes": ["By the search it can also take the charge +1 and +2, at which it wasn't strained."], "host_crystal": {"space_group": "C2/m", "a_b_c_Å": {"HSE06": [12.279, 3.042, 5.808], "DD-r²SCAN": [12.163, 3.017, 5.77], "r²SCAN": [12.256, 3.04, 5.809]}, "β_in_HSE06_degrees": 103.8, "volume_per_atom_Å3": {"HSE06": 10.53, "DD-r²SCAN": 10.28, "r²SCAN": 10.51}, "bulk_modulus_GPa": {"HSE06": 181, "DD-r²SCAN": 197, "r²SCAN": 181}, "elastic_constants_in_HSE06_GPa": {"C11": 246, "C12": 127, "C13": 135, "C15": -19, "C22": 357, "C23": 81, "C25": 14, "C33": 358, "C35": 8, "C44": 52, "C46": 18, "C55": 76, "C66": 99}, "band_gap_eV": {"HSE06": 4.19, "DD-r²SCAN": 5.74, "r²SCAN": 3.02}, "gap_under_pressure_meV_per_GPa": {"HSE06": 46.3, "DD-r²SCAN": 44.7, "r²SCAN": 45.0, "G₀W₀": 53.8}, "dipole_to_add_per_unit_charge_for_the_conduction_band_in_HSE06_eV": [8.4, 7.8, 9.0, 0.0, -0.6, 0.0]}, "states": [{"charge": -1, "net_spin_μB": 0, "structure_in_HSE06": {"point_group_within_0.1_Å": "1", "in_words": "One Sn has 7 O at 2.05 to 2.21 Å, and lies on a site of Ga, which in the perfect crystal has 6 neighbours at a mean 2.00 Å. One O lies between the sites, with 2 Ga at 1.88 to 1.90 Å, 1 Sn at 2.09 Å and 1 Ga at 2.12 Å. One O lies between the sites, with 2 Ga at 1.95 to 2.00 Å and 1 Sn at 2.05 Å. A site of O, which in the perfect crystal has 3 neighbours at a mean 1.91 Å, is empty, with 1 Ga at 1.66 Å, 1 Sn at 1.85 Å and 1 Ga at 2.15 Å from its middle. The host's other largest moves are O by 0.70 Å and O by 0.44 Å.", "nearest_atoms_Å": ["Sn -0.25 -0.95 0.87", "O -0.92 0.78 -0.09", "O 1.08 -0.36 -0.58", "Ga -0.24 0.48 -1.84", "Ga -0.45 2.21 1.05", "Ga 2.78 -0.94 0.18", "O -0.02 -2.70 -0.20", "O -2.30 -1.09 0.74", "O 1.64 -1.05 1.78", "Ga -2.99 0.62 0.34", "O -0.46 0.53 2.45", "O -0.46 -2.55 2.39", "O -2.41 2.27 0.95", "O 3.16 -1.04 -1.64"]}, "Bader_charges_and_volumes_in_HSE06": "Sn +2.61 e and 9.3 Å³; O -1.33 e and 10.4 Å³; O -1.35 e and 12.2 Å³; the perfect host's Ga +2.01 e and 7.7 Å³; the perfect host's O -1.34 e and 12.4 Å³", "elastic_dipole_eV": {"HSE06": [8.2, 20.4, 18.1, 0.2, -8.5, -1.7], "DD-r²SCAN": [8.8, 21.5, 18.8, 0.3, -9.1, -1.8], "r²SCAN": [9.0, 21.0, 18.2, 0.2, -8.2, -1.7]}, "relaxation_volume_Å3": {"HSE06": 12.5, "DD-r²SCAN": 12.1, "r²SCAN": 12.9}, "relaxation_volume_with_the_Fermi_level_at_the_conduction_band_Å3": {"HSE06": 5.1, "DD-r²SCAN": 4.9, "r²SCAN": 5.7}, "slopes_of_the_formation_energy": {"meV_per_%_of_biaxial_strain": {"(0 0 1)": {"HSE06": -165, "DD-r²SCAN": -170, "r²SCAN": -172}}, "meV_per_%_of_strain_under_uniaxial_stress": {"[1 0 0]": {"HSE06": 64, "DD-r²SCAN": 66, "r²SCAN": 60}}}}], "agreement_of_the_methods": "Each of the defect's volumes and slopes has 3 methods. Of the 4 that aren't close to zero, they agree on every sign, and their range is a median 8% of the largest size.", "series_in_HSE06": {"hydrostatic_pressure": {"volume_change_%": [-1.5, 0.0, 1.5], "pressure_GPa": [2.8, 0.0, -2.63], "band_gap_eV": [4.316, 4.19, 4.065], "charge_-1": {"change_in_formation_energy_meV": [213, 0, -207], "mean_distance_from_Sn_to_its_7_nearest_O_Å": [2.1, 2.107, 2.115], "mean_distance_from_O_to_its_2_nearest_Ga_Å": [1.927, 1.933, 1.94]}}, "biaxial_strain_on_(0 0 1)": {"strain_%": [-2.0, -1.0, 0.0, 1.0, 2.0], "stress_GPa": [-7.17, -3.62, 0.0, 3.62, 7.17], "volume_change_per_unit_strain": 1.39, "band_gap_eV": [4.386, 4.293, 4.19, 4.038, 3.861], "rise_of_the_valence_top_beyond_its_mean_slope_meV": [-2, -1, 0, 41, 98], "charge_-1": {"change_in_formation_energy_meV": [357, 170, 0, -201, -415], "mean_distance_from_Sn_to_its_7_nearest_O_Å": [2.095, 2.101, 2.107, 2.114, 2.121], "mean_distance_from_O_to_its_2_nearest_Ga_Å": [1.925, 1.926, 1.933, 1.942, 1.95]}}, "uniaxial_stress_along_[1 0 0]": {"strain_%": [-1.0, 0.0, 1.0], "stress_GPa": [-1.6, 0.0, 1.59], "volume_change_per_unit_strain": 0.39, "band_gap_eV": [4.221, 4.19, 4.157], "charge_-1": {"change_in_formation_energy_meV": [-65, 0, 64], "mean_distance_from_Sn_to_its_7_nearest_O_Å": [2.106, 2.107, 2.109], "mean_distance_from_O_to_its_2_nearest_Ga_Å": [1.928, 1.933, 1.938]}}}, "run_times": ["HSE06 relaxation and search for lower states of the perfect supercell, in the DFT code (170 atoms): 29 s on one H200.", "HSE06 relaxation and search for lower states, in the DFT code (171 atoms): 48 s on one H100.", "HSE06 relaxations and searches for lower states under strain of the perfect supercell, in the DFT code, 2 runs (170 atoms): 53 to 57 s each on one H200.", "HSE06 relaxations and searches for lower states under strain of the perfect supercell, in the DFT code (170 atoms): 91 s on one H100.", "HSE06 relaxations and searches for lower states under strain, in the DFT code (171 atoms): 192 s on one H100.", "DD-r²SCAN relaxation and search for lower states of the perfect supercell, in the DFT code (170 atoms): 42 s on one H200.", "DD-r²SCAN relaxation and search for lower states, in the DFT code (171 atoms): 46 s on one H100.", "r²SCAN relaxation and search for lower states of the perfect supercell, in the DFT code (170 atoms): 139 s on 8 vCPUs (AMD EPYC).", "r²SCAN relaxation and search for lower states, in the DFT code (171 atoms): 189 s on 8 vCPUs (AMD EPYC 9755)."]}